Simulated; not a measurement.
{"formula": "GePSe", "space_group": "Pnna", "property": "effective masses", "method": {"name": "r²SCAN+rVV10 without spin–orbit coupling or phonons, as the bare bands' conductivity masses, averaged over each edge's carriers at 300 K", "program": "The DFT code and BoltzTraP2 26.3.1", "known_error": "In our tests against HSE06 with spin–orbit coupling, r²SCAN's mean masses were 8% off for the electrons of 12 semiconductors and 13% off for the holes of nine, which were mostly too light."}, "notes": ["The layers lie in the ab plane.", "A carrier's mass is the harmonic mean over directions.", "The distance to the next band is the least at one k-point, among the states within 0.1 eV of the edge.", "Coordinates of k are in the reciprocal axes of the conventional cell.", "The remaining notes are on the crystal's structure and ground state.", "The gap in r²SCAN+rVV10 is typically 20 to 30% too narrow, by our tests."], "structure": {"cell": {"a": 4.96, "b": 9.888, "c": 11.934}, "sites": [["Ge", "4c", 0.25, 0, 0.229], ["Ge", "4d", 0.7133, 0.25, 0.25], ["P", "8e", 0.0863, 0.5764, 0.856], ["Se", "8e", 0.0733, 0.6644, 0.393]], "relaxed_in": "r²SCAN+rVV10", "starting_structure": "a guess, made by putting other elements into another crystal's structure, and relaxing or resizing it with learned potentials"}, "values": {"electron_mass_mₑ": 0.88, "electron_masses_by_direction_mₑ": {"along c": 0.79, "along b": 0.9, "along a": 0.97}, "electron_mass_within_layers_mₑ": 0.93, "electron_density_of_states_mass_mₑ": 1.0, "effective_density_of_conduction_states_at_300_K_per_cm3": 2.7e+19, "conduction_bottom_at": "Γ", "distance_to_the_next_conduction_band_eV": 0.16, "hole_mass_mₑ": 0.87, "hole_masses_by_direction_mₑ": {"along c": 0.79, "along b": 0.91, "along a": 0.91}, "hole_mass_within_layers_mₑ": 0.91, "hole_density_of_states_mass_mₑ": 1.4, "effective_density_of_valence_states_at_300_K_per_cm3": 4e+19, "valence_top_at": "near k = (0.29, 0, 0)", "distance_to_the_next_valence_band_eV": 0.0}, "ground_state": {"method": "r²SCAN+rVV10", "program": "dft", "energy_above_hull_meV_per_atom": 0, "magnetic_order": "none"}, "run_times": {"this_property": ["r²SCAN+rVV10 single point with band energies, 6 runs (24 atoms, 16 k-points): from 13 s (bands at 28 k-points) to 66 s (bands at 320 k-points) on 16 vCPUs (AMD EPYC), summing to 3.9 min.", "BoltzTraP2, band interpolation and Boltzmann transport (24 atoms, 6 bands, 476 irreducible k-points): 9 s on 4 vCPUs (AMD EPYC).", "Together these used 63 vCPU-minutes."]}}